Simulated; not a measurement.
{"formula": "Gd3BiO7", "space_group": "P-1", "property": "band gap", "method": {"name": "HSE06, without phonons or spin–orbit coupling, but for the values that name the coupling", "program": "dft", "known_error": "In our tests on 150 semiconductors to which it gave 1 to 4 eV, HSE06 missed the measured gap by 0.3 eV on average, and was up to about 1 eV too narrow in ionic ones."}, "notes": ["HSE06's band edges were sought on its k-mesh, at points where the ground state's bands lie at or near their edges, and where its own levels pointed to a narrower gap. So a place that symmetry doesn't fix is usually taken from those bands, and is only rough.", "That is with the moments along c, and is only an estimate, since a magnet's band edges may be other states in the two methods.", "Coordinates of k are in the reciprocal axes of the conventional cell.", "The remaining notes are on the crystal's structure and ground state.", "r²SCAN can choose the wrong magnetic order, or give one to a crystal that really has none."], "caution": "The crystal's structure or ground state is in some doubt; see the notes after the results.", "values": {"band_gap_eV": 2.88, "gap_type": "indirect", "valence_top_at": "near k = (−0.48, 0.1, 0.38)", "conduction_bottom_at": "Γ", "least_direct_gap_eV": 2.96, "least_direct_gap_at": "Γ", "band_gap_with_spin_orbit_eV": 2.89}, "structure": {"cell": {"a": 6.574, "b": 6.568, "c": 7.737, "alpha": 73.08, "beta": 89.76, "gamma": 81.45}, "sites": [["Gd", "2i", 0.2626, 0.4791, 0.3855], ["Gd", "2i", 0.269, 0.4638, 0.8825], ["Gd", "2i", 0.4616, 0.9953, 0.252], ["Bi", "1a", 0, 0, 0], ["Bi", "1b", 0, 0, 0.5], ["O", "2i", 0.0691, 0.6571, 0.619], ["O", "2i", 0.0745, 0.6729, 0.0391], ["O", "2i", 0.1161, 0.9063, 0.2742], ["O", "2i", 0.294, 0.0714, 0.514], ["O", "2i", 0.2974, 0.0744, 0.9522], ["O", "2i", 0.4427, 0.3541, 0.1672], ["O", "2i", 0.4532, 0.3631, 0.6545]], "relaxed_in": "r²SCAN", "starting_structure": "a guess, made by putting other elements into another crystal's structure, and relaxing or resizing it with learned potentials"}, "ground_state": {"method": "r²SCAN", "program": "dft", "energy_above_hull_meV_per_atom": 0, "band_gap_eV": 1.87, "band_gap_with_spin_orbit_eV": 1.88, "magnetic_order": "antiferromagnetic", "kind_of_order_is_decided_in_this_method": false}, "notes_on_the_results": {"notes": ["The gap with spin–orbit coupling is HSE06's, plus the 0.01 eV that the coupling adds to the gap in r²SCAN on this structure.", "The remaining notes are on the crystal's structure and ground state.", "An estimate puts this formula's other structure higher. It rests on a stored DFT result in the DFT code's r²SCAN+rVV10, shifted by a fit to the scale of the DFT code's r²SCAN. Only the shift depends on a structure that a learned potential relaxed.", "The magnetic order is undecided, since the lowest states are too close to rank with confidence."]}, "run_times": {"this_property": ["HSE06 single point with band energies (22 atoms, 24 k-points, bands at 1 k-point, spin-polarised): 74 s on 16 vCPUs (AMD EPYC)."]}}